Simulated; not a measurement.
{"material": "P4₂/mnm MnF₂(100) on F-43m GaAs(110)", "family": "junctions of semiconductors and insulators", "design": {"substrate": "GaAs", "film": "MnF2", "fit": 1}, "method": "One abrupt interface between two stoichiometric slabs in vacuum, at 0 K, with the film strained to the substrate. Indices are on the axes of each space group's standard setting. Each crystal was relaxed beforehand in r²SCAN+rVV10 in VASP. The learned potential PET-MAD ranked its faces and endings, and with D3 chose the arrangement, and but for magnetic metals and some other magnets set the film's thinning and inner displacements and each slab's far face, which DFT holds as they are. r²SCAN+rVV10 in our DFT code (PAW, 480 eV, dipole correction) relaxed up to 6 Å on each side of the interface, and the same atoms of each slab alone, for up to three pairs of endings. The values are those of the pair with the highest work of separation less the cost of its two cuts, which is the potential's less what the bare slabs gain in DFT. Band edges are those of the unstrained bulk crystals in HSE06, plus any spin–orbit shift from r²SCAN in VASP, lined up by the atoms' potentials in each slab's middle, and followed to the interface along any field there.", "check_against_measurements": {"summary": "The valence offsets were compared with published measurements on 103 pairs, whatever face was measured, and the conduction offsets on 40, many of them derived from measured gaps. They were 0.91 and 0.93 eV off (root mean square). Half of the valence offsets were within 0.38 eV, but 19 missed by over 1 eV, and the worst by 3.9 eV. Sorted afterwards, those with a face that is said to be made neutral by a partly filled plane, or with a warning of a field, did no better than predicting no change, and those with a gap of over 6 eV were about 1.2 eV off. The work and the dipole are unchecked. About a fifth of the library was added after this comparison: most of its magnets, ordered alloys and semimetals, every crystal of over 24 atoms, and those with Pr, Nd or a noble gas.", "properties": {"valence offset": {"bar": "missed, with a mean error in a change of 0.92 eV, against a bar of 0.35 and 1.76 for predicting no change", "least_change_taken_as_resolved": "0.95 eV"}, "conduction offset": {"bar": "missed, with a mean error in a change of 0.70 eV, against a bar of 0.35 and 1.42 for predicting no change", "least_change_taken_as_resolved": "0.95 eV"}}}, "known_limit": "Our DFT code often warns that a k-mesh, which is shifted off Γ, lacks the crystal's symmetry. For 107 bulk crystals with that warning, the HSE06 gaps were within 0.1 eV of VASP's. Its effect on the slabs is untested.", "warnings": ["HSE06 can miss a magnet's gap by over 1 eV. It makes those of iron(III)'s and chromium(III)'s oxides too wide, and those of manganese(II)'s compounds too narrow.", "Nothing tests how far the two crystals would react in time, or whether this interface could be grown. Other faces, endings or oxygen contents can give very different values."], "substrate": {"formula": "GaAs", "space_group": "F-43m", "lattice_lengths_A": [5.65, 5.65, 5.65], "face": "(110)", "cells_in_the_ending": 1, "outer_planes_before_relaxing": "GaAs, GaAs at 2.0 Å", "on_the_relaxed_bare_face": "each element's outermost atom lies at a depth of 0.0 Å for As and 0.7 Å for Ga", "hse06_gap_eV": 1.31, "r2scan_rvv10_gap_without_spin_orbit_coupling_eV": 1.02, "spin_orbit_coupling_included": true, "bare_ionisation_energy_eV": 5.17, "bare_electron_affinity_eV": 3.86}, "film": {"formula": "MnF2", "space_group": "P4_2/mnm", "lattice_lengths_A": [4.835, 4.835, 3.29], "face": "(100)", "cells_in_the_ending": 1, "outer_planes_before_relaxing": "F, Mn at 0.9 Å, F at 1.9 Å, F at 2.4 Å", "on_the_relaxed_bare_face": "each element's outermost atom lies at a depth of 0.0 Å for F and 0.9 Å for Mn", "space_group_note": "The group is that without the spins. The cell was relaxed in a magnetic order of lower symmetry.", "note": "The lattice lengths are the unstrained crystal's, and the bare levels the strained film's.", "hse06_gap_eV": 4.82, "r2scan_rvv10_gap_without_spin_orbit_coupling_eV": 2.88, "spin_orbit_coupling_included": false, "bare_ionisation_energy_eV": 7.61, "bare_electron_affinity_eV": 2.79}, "fit": "3 cells of MnF₂(100) on 2 of GaAs(110), with [01-1] along [001], in 45.1 Å² and 120 atoms; the film is strained by −0.9% and −4.6% in the plane and +3.0% along its normal", "values": {"valence_offset_eV": -1.9, "conduction_offset_eV": 1.61, "work_of_separation_J_per_m2": 0.29, "shortest_distance_across_A": 3.01, "interface_dipole_eV": 0.53, "alignment": "straddling (type I), with the lower conduction edge in GaAs and the higher valence edge in GaAs"}, "standard_errors": {}, "definitions": {"valence_offset_eV": "The film's valence edge less the substrate's.", "conduction_offset_eV": "The film's conduction edge less the substrate's.", "work_of_separation_J_per_m2": "The energy to part the interface into two relaxed slabs, with the film still strained.", "shortest_distance_across_A": "The shortest distance between an atom of the substrate and one of the film.", "interface_dipole_eV": "How far joining raises the film's levels against the substrate's, from where a common vacuum level puts them."}, "search": ["the learned potential PET-MAD, with D3's dispersion, relaxed 32 placings, and has a work of separation of 0.29 J/m² for this one", "GaAs ends, before relaxing and in one cell of its face, in GaAs, GaAs at 2.0 Å", "MnF₂ ends, before relaxing and in one cell of its face, in F, Mn at 0.9 Å, F at 1.9 Å, F at 2.4 Å", "the potential has no spin, and was given Zn in place of Mn", "in the search, magnetic MnF₂ kept its bulk's structure throughout"], "other_endings": [], "bonding": "shortest distance across 3.01 Å (F–As, the film's atom first); contacts within 1.17 times their covalent radii and 0.7 Å of both atoms' shortest: Mn–As 2.2 per nm² at 3.01 Å", "magnetism": ["bulk MnF₂ is antiferromagnetic, with 4.6 µB on Mn, which came lowest from 7 collinear starts in VASP's r²SCAN before it was relaxed, by 15 meV for each magnetic atom; longer and non-collinear orders weren't tried, and the real crystal's may differ", "in our DFT code's spheres, which differ from VASP's, its magnetic atoms nearest the interface have 4.1 µB on Mn, against 4.1 µB on Mn at the bare face; inside the slab they have 4.2 µB on Mn", "MnF₂'s cells are counted as magnetic ones, and its slab's moments needn't cancel", "with spins started as in the bulk, the joined cell has 0.0 µB, and its parts 0.0"], "moments_of_the_structures_atoms_bohr_magnetons": [0.0, 0.0, 0.0, 0.0, 0.0, -0.0, 0.0, 0.0, 0.0, -0.0, 0.0, 0.0, 0.0, 0.0, 0.0, 0.0, 0.0, -0.0, 0.0, 0.0, 0.0, 0.0, 0.0, 0.0, 0.0, 0.0, 0.0, -0.0, 0.0, -0.0, 0.0, 0.0, 0.0, -0.0, 0.0, 0.0, 0.0, -0.0, 0.0, 0.0, 0.0, 0.0, 0.0, 0.0, 0.0, 0.0, 0.0, 0.0, -0.07, -4.16, -0.02, 0.02, 4.18, 0.03, -0.03, -4.18, -0.03, 0.03, 4.18, 0.03, -0.03, -4.18, -0.03, 0.03, 4.18, 0.03, -0.03, -4.2, -0.02, 0.02, 4.09, 0.08, -0.07, -4.16, -0.02, 0.02, 4.18, 0.03, -0.03, -4.18, -0.03, 0.03, 4.18, 0.03, -0.03, -4.18, -0.03, 0.03, 4.18, 0.03, -0.03, -4.22, -0.02, 0.02, 4.11, 0.08, -0.07, -4.16, -0.02, 0.02, 4.18, 0.03, -0.03, -4.18, -0.03, 0.03, 4.18, 0.03, -0.03, -4.18, -0.03, 0.03, 4.18, 0.03, -0.03, -4.17, -0.03, 0.02, 4.09, 0.08], "structure": {"cell_A": [[0.0, 5.65, 0.0], [-7.99, 0.0, 0.0], [0.0, 0.0, 57.6]], "symbols": "Ga As Ga As Ga As Ga As Ga As Ga As Ga As Ga As Ga As Ga As Ga As Ga As Ga As Ga As Ga As Ga As Ga As Ga As Ga As Ga As Ga As Ga As Ga As Ga As F Mn F F Mn F F Mn F F Mn F F Mn F F Mn F F Mn F F Mn F F Mn F F Mn F F Mn F F Mn F F Mn F F Mn F F Mn F F Mn F F Mn F F Mn F F Mn F F Mn F F Mn F F Mn F F Mn F F Mn F", "substrate_atoms": 48, "positions_from_the_learned_potential_A": [[-2.0, 2.42, 7.45], [-4.0, 1.23, 6.79], [-4.0, 0.01, 8.94], [-2.0, 4.25, 9.04], [-2.0, 2.81, 11.04], [-4.0, 1.39, 11.0], [-3.99, 0.0, 13.02], [-2.0, 4.24, 13.02], [-2.0, 2.82, 15.02], [-3.99, 1.41, 15.02], [-3.99, 0.0, 17.01], [-2.0, 4.24, 17.01], [-2.0, 2.82, 19.01], [-3.99, 1.41, 19.01], [-3.99, 0.0, 21.01], [-2.0, 4.24, 21.01], [-2.0, 2.82, 23.01], [-3.99, 1.41, 23.01], [-4.0, 5.64, 25.0], [-2.0, 4.22, 25.01], [-1.99, 2.83, 27.06], [-3.99, 1.42, 27.0], [-3.97, 5.23, 28.58], [-1.95, 4.03, 29.19], [-6.0, 2.42, 7.45], [-0.01, 1.23, 6.79], [-0.0, 0.01, 8.94], [-6.0, 4.25, 9.04], [-5.99, 2.81, 11.04], [-0.0, 1.39, 11.0], [-7.99, 0.0, 13.02], [-5.99, 4.24, 13.02], [-5.99, 2.82, 15.02], [0.0, 1.41, 15.02], [0.0, 0.0, 17.01], [-5.99, 4.24, 17.01], [-5.99, 2.82, 19.01], [-7.99, 1.41, 19.01], [-7.99, 0.0, 21.01], [-5.99, 4.24, 21.01], [-5.99, 2.82, 23.01], [0.0, 1.41, 23.01], [-7.97, 5.63, 24.99], [-5.98, 4.2, 25.03], [-5.99, 2.85, 27.14], [-7.98, 1.43, 26.97], [-7.98, 5.27, 28.56], [-5.99, 4.11, 29.28], [-6.54, 4.75, 50.81], [-7.35, 3.07, 49.84], [-5.49, 3.27, 48.86], [-0.17, 4.22, 48.32], [-4.68, 2.13, 47.35], [-6.54, 1.93, 46.37], [-6.54, 4.75, 45.83], [-7.35, 3.07, 44.86], [-5.49, 3.27, 43.88], [-0.17, 4.22, 43.34], [-4.68, 2.13, 42.37], [-6.54, 1.93, 41.39], [-6.54, 4.75, 40.85], [-7.35, 3.07, 39.88], [-5.49, 3.27, 38.9], [-0.17, 4.22, 38.36], [-4.68, 2.13, 37.39], [-6.54, 1.93, 36.41], [-6.54, 4.75, 35.87], [-7.35, 3.07, 34.9], [-5.49, 3.27, 33.92], [-0.17, 4.22, 33.38], [-7.35, 0.25, 32.41], [-6.54, 1.93, 31.43], [-1.21, 2.87, 50.81], [-2.02, 1.19, 49.84], [-0.17, 1.39, 48.86], [-2.83, 2.33, 48.32], [-7.35, 0.25, 47.35], [-1.21, 0.04, 46.37], [-1.21, 2.87, 45.83], [-2.02, 1.19, 44.86], [-0.17, 1.39, 43.88], [-2.83, 2.33, 43.34], [-7.35, 0.25, 42.37], [-1.21, 0.04, 41.39], [-1.21, 2.87, 40.85], [-2.02, 1.19, 39.88], [-0.17, 1.39, 38.9], [-2.83, 2.33, 38.36], [-7.35, 0.25, 37.39], [-1.21, 0.04, 36.41], [-1.21, 2.87, 35.87], [-2.02, 1.19, 34.9], [-0.17, 1.39, 33.92], [-2.83, 2.33, 33.38], [-2.02, 4.01, 32.41], [-1.21, 0.04, 31.43], [-3.87, 0.98, 50.81], [-4.68, 4.95, 49.84], [-2.83, 5.16, 48.86], [-5.49, 0.45, 48.32], [-2.02, 4.01, 47.35], [-3.87, 3.81, 46.37], [-3.87, 0.98, 45.83], [-4.68, 4.95, 44.86], [-2.83, 5.16, 43.88], [-5.49, 0.45, 43.34], [-2.02, 4.01, 42.37], [-3.87, 3.81, 41.39], [-3.87, 0.98, 40.85], [-4.68, 4.95, 39.88], [-2.83, 5.16, 38.9], [-5.49, 0.45, 38.36], [-2.02, 4.01, 37.39], [-3.87, 3.81, 36.41], [-3.87, 0.98, 35.87], [-4.68, 4.95, 34.9], [-2.83, 5.16, 33.92], [-5.49, 0.45, 33.38], [-4.68, 2.13, 32.41], [-3.87, 3.81, 31.43]], "relaxed_positions_A": [[-2.0, 2.42, 7.45], [-4.0, 1.23, 6.79], [-4.0, 0.01, 8.94], [-2.0, 4.25, 9.04], [-2.0, 2.81, 11.04], [-4.0, 1.39, 11.0], [-3.99, 0.0, 13.02], [-2.0, 4.24, 13.02], [-2.0, 2.82, 15.02], [-3.99, 1.41, 15.02], [-3.99, 0.0, 17.01], [-2.0, 4.24, 17.01], [-2.0, 2.82, 19.01], [-3.99, 1.41, 19.01], [-3.99, 0.0, 21.01], [-2.0, 4.24, 21.01], [-2.0, 2.82, 23.01], [-3.99, 1.41, 23.01], [-4.01, 5.64, 25.0], [-2.01, 4.22, 25.03], [-2.02, 2.82, 27.07], [-4.03, 1.42, 27.01], [-4.03, 5.25, 28.63], [-2.0, 4.05, 29.2], [-6.0, 2.42, 7.45], [-0.01, 1.23, 6.79], [-0.0, 0.01, 8.94], [-6.0, 4.25, 9.04], [-5.99, 2.81, 11.04], [-0.0, 1.39, 11.0], [-7.99, 0.0, 13.02], [-5.99, 4.24, 13.02], [-5.99, 2.82, 15.02], [0.0, 1.41, 15.02], [0.0, 0.0, 17.01], [-5.99, 4.24, 17.01], [-5.99, 2.82, 19.01], [-7.99, 1.41, 19.01], [-7.99, 0.0, 21.01], [-5.99, 4.24, 21.01], [-5.99, 2.82, 23.01], [0.0, 1.41, 23.01], [-7.99, 5.64, 24.99], [-6.0, 4.21, 25.04], [-6.02, 2.86, 27.13], [-8.01, 1.43, 26.99], [-8.02, 5.3, 28.61], [-6.04, 4.09, 29.28], [-6.54, 4.77, 50.82], [-7.35, 3.09, 49.84], [-5.49, 3.29, 48.86], [-0.17, 4.23, 48.33], [-4.68, 2.14, 47.35], [-6.54, 1.94, 46.37], [-6.54, 4.77, 45.84], [-7.35, 3.09, 44.86], [-5.49, 3.29, 43.88], [-0.17, 4.23, 43.35], [-4.68, 2.14, 42.37], [-6.54, 1.94, 41.39], [-6.54, 4.77, 40.86], [-7.35, 3.09, 39.88], [-5.49, 3.29, 38.9], [-0.17, 4.23, 38.37], [-4.68, 2.14, 37.39], [-6.58, 2.0, 36.45], [-6.56, 4.81, 35.81], [-7.38, 3.1, 34.88], [-5.47, 3.21, 33.98], [-0.1, 4.07, 33.15], [-7.29, 0.23, 32.4], [-6.33, 1.61, 31.29], [-1.21, 2.88, 50.82], [-2.02, 1.2, 49.84], [-0.17, 1.41, 48.86], [-2.83, 2.35, 48.33], [-7.35, 0.26, 47.35], [-1.21, 0.06, 46.37], [-1.21, 2.88, 45.84], [-2.02, 1.2, 44.86], [-0.17, 1.41, 43.88], [-2.83, 2.35, 43.35], [-7.35, 0.26, 42.37], [-1.21, 0.06, 41.39], [-1.21, 2.88, 40.86], [-2.02, 1.2, 39.88], [-0.17, 1.41, 38.9], [-2.83, 2.35, 38.37], [-7.35, 0.26, 37.39], [-1.24, 0.09, 36.42], [-1.27, 2.91, 35.8], [-2.02, 1.2, 34.81], [-0.07, 1.31, 33.98], [-2.75, 2.25, 33.14], [-2.05, 4.11, 32.21], [-1.1, 0.14, 31.48], [-3.88, 1.0, 50.82], [-4.68, 4.97, 49.84], [-2.83, 5.17, 48.86], [-5.49, 0.46, 48.33], [-2.02, 4.03, 47.35], [-3.88, 3.82, 46.37], [-3.88, 1.0, 45.84], [-4.68, 4.97, 44.86], [-2.83, 5.17, 43.88], [-5.49, 0.46, 43.35], [-2.02, 4.03, 42.37], [-3.88, 3.82, 41.39], [-3.88, 1.0, 40.86], [-4.68, 4.97, 39.88], [-2.83, 5.17, 38.9], [-5.49, 0.46, 38.37], [-2.02, 4.03, 37.39], [-3.9, 3.86, 36.45], [-3.88, 1.05, 35.8], [-4.65, 4.95, 34.87], [-2.73, 5.07, 33.94], [-5.4, 0.42, 33.32], [-4.72, 2.21, 32.35], [-3.99, 3.95, 31.64]], "largest_force_eV_per_A": 0.069}, "run_times": ["structure search with the learned potential PET-MAD and D3 (120 atoms): 159 s on 16 vCPUs (Intel Xeon).", "r²SCAN+rVV10 potentials and edges of a bulk crystal in our DFT code, 2 runs (2 to 6 atoms): 6 to 9 s each on 16 vCPUs (AMD EPYC, Intel Xeon).", "HSE06 band edges of a bulk crystal in our DFT code, 2 runs (2 to 6 atoms): 11 to 20 s each on 16 vCPUs (Intel Xeon).", "r²SCAN+rVV10 relaxation of a slab in our DFT code, 3 runs (48 to 120 atoms): 25 to 1,677 s each on 16 vCPUs (AMD EPYC).", "r²SCAN+rVV10 single point of a slab in our DFT code (120 atoms): 142 s on 60 vCPUs (AMD EPYC).", "r²SCAN+rVV10 single point of a slab in our DFT code, 2 runs (48 to 72 atoms): 36 to 193 s each on 16 vCPUs (AMD EPYC)."]}